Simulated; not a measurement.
{"title": "He dissolved in NiSi, between its sites and at its vacancies", "series": ["He in silicides, at vacancies", "He in silicides, between the sites", "Light impurities in NiSi, at Ni vacancies", "Light impurities in NiSi, at Si vacancies", "Light impurities in NiSi, between the sites"], "method": "Plane-wave PAW DFT in VASP 6.6.1, in a neutral periodic cell of the ideal crystal, of fixed size, with no spin–orbit coupling. The supercells have no spin, though PBEsol tested the guest's main structures for a moment. The learned potentials PET-MAD-S 1.6 and PET-OMAD-S 1.0 proposed structures and shaped the optimiser's steps, and give none of the values. r²SCAN relaxed them with quicker settings: a coarse 2×2×2 k-mesh, a smearing of 0.2 eV, a cutoff of 400 eV, and softer PAW datasets, some with fewer semicore shells. Those also gave the guest's force constants, by central differences with the host held still. Its final energies are single points at 500 eV, with the recommended or harder datasets, on a 5×5×5 mesh in the coarse mesh's density (Harris's energy), extrapolated from a smearing of 0.1 eV to none. For those each structure was given any symmetry that it had within 0.1 Å, and stretched to those datasets' lattice, which was relaxed at 800 eV. r²SCAN+rVV10, PBEsol and RPBE gave single points at those structures on the coarse mesh, stretched to each one's own lattice (for r²SCAN+rVV10 only to first order, by the pressure), and take r²SCAN's correction for the mesh and its force constants. Each relaxed its own gases and elements.", "search": "Each potential relaxed the guest from starts all over the crystal and within 2.8 Å of each vacancy, and shook the lowest forms. Forms with a neighbour of another element in the vacancy, and the guest at that neighbour's site, were also sought. r²SCAN screened the unlike low ones by single points, and relaxed the likeliest. A lower form can be missed, and the guest meets no other defect or guest. Twenty random cases were searched again, harder and from another seed but with the same potentials. They gave no lower interstitial, and one trap that was 0.04 eV lower. ", "definitions": "A solution energy is that of putting one guest atom in the crystal, in the lowest form found, and is positive where that costs energy. It's static unless it has the zero-point energies, of the guest and the gas alone. At a vacancy the guest may take the empty site or lie beside it, and the removed atom joins its own pure element (face-centred cubic Ni; diamond-cubic Si), so those energies are lower in a crystal that is poor in that element, and the sites are not for one equilibrium. A binding energy is that gained when an interstitial guest meets a vacancy that is already there. A solubility is the guests per host atom in equilibrium with 1 bar of each named gas, for an ideal gas and guests that don't meet. Above about −2 it only says how far the guest's activity must fall for the solution to be dilute, and any compound that the guest forms with the host would cap it. Values at a temperature count the guest's own harmonic vibrations and its equivalent places, but not the host's vibrations, expansion, melting or changes of phase, which can be worth a decade or two. A relaxation volume is the defect's swelling of the crystal at a fixed shape: the rise in the cell's pressure times its volume, over the bulk modulus for an even scaling of the perfect crystal. A free crystal's can differ much where the crystal is anisotropic or its atoms shift under pressure, and a small one even in sign. The strain energy is roughly what the even swelling would release, and hasn't been taken off.", "known_errors": "We found no sound measurement for this sort of guest and host, so these values are unchecked. In tests, a still finer mesh moved solution and binding energies by up to 0.07 eV (6%) in eight cases, harder datasets at 600 eV by up to 0.04 eV (1%) in six, and a self-consistent density moved five solution energies by up to 0.03 eV (1%). Seventeen metals' vacancies were within 3% of a second program's. The fine mesh's own correction can be 0.6 eV (20 to 60%), so the other methods, which borrow it, aren't wholly independent. The cell's size wasn't tested. Relaxation volumes come from the coarse mesh, and were up to 12% off for five interstitials, and probably about 20% for copper's vacancy, though one doubtful test gave 50%.", "host": {"name": "NiSi", "structure": "MnP type", "space_group": "Pnma (62)", "r²SCAN lattice constants, Å": [5.109, 3.343, 5.572], "r²SCAN bulk modulus, under a uniform stretch with no relaxation, GPa": 191, "supercell": "96 sites, about 11 Å or more from their images", "formation energy, eV per atom": {"r²SCAN": -0.48, "r²SCAN+rVV10": -0.49, "PBEsol": -0.59, "RPBE": -0.47}, "r²SCAN mean Bader charges, e": {"Ni": -0.55, "Si": 0.55}}, "forms": {"as an interstitial": {"solution energy, eV": {"from He gas": {"static": {"r²SCAN": 3.97, "r²SCAN+rVV10": 3.96, "PBEsol": 3.69, "RPBE": 3.82}, "with zero-point energies": {"r²SCAN": 4.1, "r²SCAN+rVV10": 4.09, "PBEsol": 3.82, "RPBE": 3.95}}}, "agreement": "r²SCAN, r²SCAN+rVV10, PBEsol and RPBE put the static solution energy from He gas from 3.69 to 3.97 eV, a spread of 7% of r²SCAN's value.", "log₁₀ of the solubility in this form": {"under He": {"100 °C": {"r²SCAN": -61.3, "r²SCAN+rVV10": -61.2, "PBEsol": -57.5, "RPBE": -59.3}, "400 °C": {"r²SCAN": -37.1, "r²SCAN+rVV10": -37.0, "PBEsol": -34.9, "RPBE": -35.9}, "800 °C": {"r²SCAN": -25.8, "r²SCAN+rVV10": -25.8, "PBEsol": -24.5, "RPBE": -25.1}}}, "r²SCAN's lowest form": {"form": "The guest lies 1.88 Å from the nearest site, which is one of Si.", "guest's nearest atoms' distances, Å": {"Si": [2.03, 2.09, 2.09, 2.21], "Ni": [2.11, 2.3, 2.3, 2.42, 2.42, 2.55]}, "guest's Bader charge, e": -0.16, "guest's Bader volume, Å³": 3.6, "quanta of the guest's vibrations, meV": [75, 90, 94], "relaxation volume, Å³": 6.9, "strain energy of the fixed cell, eV": 0.02, "atoms around the guest (x y z from it, Å)": "Si -0.47 0.00 -1.97; Si 0.33 1.79 1.02; Si 0.33 -1.79 1.02; Ni -1.32 0.00 1.64; Si 2.21 0.00 0.02; Ni -1.37 1.75 -0.59; Ni -1.37 -1.75 -0.59; Ni 1.20 1.70 -1.24; Ni 1.20 -1.70 -1.24; Ni 1.27 0.00 2.22; Si -2.90 0.00 0.01"}}, "at the Ni vacancy": {"lone vacancy's formation energy, eV": {"r²SCAN": 2.09, "r²SCAN+rVV10": 2.12, "PBEsol": 2.08, "RPBE": 1.93}, "solution energy, with the making of the vacancy, eV": {"from He gas": {"static": {"r²SCAN": 4.3, "r²SCAN+rVV10": 4.32, "PBEsol": 4.14, "RPBE": 4.11}, "with zero-point energies": {"r²SCAN": 4.41, "r²SCAN+rVV10": 4.43, "PBEsol": 4.25, "RPBE": 4.22}}}, "binding energy, eV": {"static": {"r²SCAN": 1.76, "r²SCAN+rVV10": 1.76, "PBEsol": 1.63, "RPBE": 1.64}, "with zero-point energies": {"r²SCAN": 1.78, "r²SCAN+rVV10": 1.79, "PBEsol": 1.65, "RPBE": 1.67}}, "agreement": "r²SCAN, r²SCAN+rVV10, PBEsol and RPBE put the static binding energy from 1.63 to 1.76 eV, a spread of 7% of r²SCAN's value.", "log₁₀ of the vacancies per host atom that would trap half of the guests": {"100 °C": {"r²SCAN": -24.4, "r²SCAN+rVV10": -24.5, "PBEsol": -22.7, "RPBE": -22.9}, "400 °C": {"r²SCAN": -13.8, "r²SCAN+rVV10": -13.8, "PBEsol": -12.8, "RPBE": -12.9}, "800 °C": {"r²SCAN": -8.8, "r²SCAN+rVV10": -8.8, "PBEsol": -8.2, "RPBE": -8.3}}, "in r²SCAN": {"form": "The guest is on a site of Ni, 0.27 Å from its centre.", "guest's nearest atoms' distances, Å": {"Si": [2.26, 2.32, 2.32, 2.46, 2.46, 2.52], "Ni": [2.6, 2.6, 2.61, 2.84]}, "guest's Bader charge, e": -0.13, "guest's Bader volume, Å³": 4.7, "quanta of the guest's vibrations, meV": [64, 66, 83], "relaxation volume, Å³": 1.4, "strain energy of the fixed cell, eV": 0.0, "atoms around the guest (x y z from it, Å)": "Si 1.82 0.00 1.34; Si -1.51 -1.73 0.35; Si -1.51 1.73 0.35; Si 1.10 -1.58 -1.52; Si 1.10 1.58 -1.52; Si -0.75 0.00 -2.41; Ni 0.22 -1.73 1.92; Ni 0.22 1.73 1.92; Ni -2.45 0.00 -0.91; Ni 2.70 0.00 -0.89; Si -0.71 0.00 3.10; Ni 0.14 -3.24 -0.26; Ni 0.14 3.24 -0.26; Si -3.26 0.00 1.26"}}, "at the Si vacancy": {"lone vacancy's formation energy, eV": {"r²SCAN": 1.69, "r²SCAN+rVV10": 1.82, "PBEsol": 2.12, "RPBE": 1.55}, "solution energy, with the making of the vacancy, eV": {"from He gas": {"static": {"r²SCAN": 3.15, "r²SCAN+rVV10": 3.26, "PBEsol": 3.55, "RPBE": 3.09}, "with zero-point energies": {"r²SCAN": 3.22, "r²SCAN+rVV10": 3.34, "PBEsol": 3.62, "RPBE": 3.17}}}, "binding energy, eV": {"static": {"r²SCAN": 2.51, "r²SCAN+rVV10": 2.52, "PBEsol": 2.25, "RPBE": 2.28}, "with zero-point energies": {"r²SCAN": 2.57, "r²SCAN+rVV10": 2.58, "PBEsol": 2.31, "RPBE": 2.33}}, "agreement": "r²SCAN, r²SCAN+rVV10, PBEsol and RPBE put the static binding energy from 2.25 to 2.52 eV, a spread of 11% of r²SCAN's value.", "log₁₀ of the vacancies per host atom that would trap half of the guests": {"100 °C": {"r²SCAN": -35.2, "r²SCAN+rVV10": -35.3, "PBEsol": -31.7, "RPBE": -32.0}, "400 °C": {"r²SCAN": -19.9, "r²SCAN+rVV10": -20.0, "PBEsol": -18.0, "RPBE": -18.1}, "800 °C": {"r²SCAN": -12.8, "r²SCAN+rVV10": -12.9, "PBEsol": -11.6, "RPBE": -11.7}}, "in r²SCAN": {"form": "The guest is on a site of Si, 0.23 Å from its centre.", "guest's nearest atoms' distances, Å": {"Ni": [2.37, 2.37, 2.45, 2.45, 2.47, 2.67], "Si": [2.7, 2.7, 2.92, 2.99]}, "guest's Bader charge, e": -0.09, "guest's Bader volume, Å³": 5.5, "quanta of the guest's vibrations, meV": [43, 54, 54], "relaxation volume, Å³": -0.2, "strain energy of the fixed cell, eV": 0.0, "atoms around the guest (x y z from it, Å)": "Ni 1.07 -1.80 -1.10; Ni 1.07 1.80 -1.10; Ni -1.62 -1.79 -0.38; Ni -1.62 1.79 -0.38; Ni -1.69 0.00 1.80; Ni 0.94 0.00 2.49; Si 1.80 -1.65 1.14; Si 1.80 1.65 1.14; Si -2.48 0.00 -1.54; Si 2.53 0.00 -1.59; Si -0.68 -1.68 -2.51; Si -0.68 1.68 -2.51; Ni 0.89 0.00 -3.13; Si 0.03 -3.30 0.25; Si 0.03 3.30 0.25; Si -0.65 -1.64 2.98; Si -0.65 1.64 2.98"}}}, "run_times": ["a perfect crystal, relaxed in r²SCAN in VASP, 4 runs (1 to 8 atoms): 64 to 976 s each on 32 vCPUs (AMD EPYC, Intel Xeon).", "a perfect crystal, relaxed in PBEsol in VASP, 3 runs (1 to 8 atoms): 35 to 882 s each on 32 vCPUs (AMD EPYC, Intel Xeon).", "a perfect crystal, relaxed in RPBE in VASP, 3 runs (1 to 8 atoms): 33 to 1,000 s each on 32 vCPUs (AMD EPYC, Intel Xeon).", "a perfect crystal, relaxed in r²SCAN+rVV10 in VASP, 3 runs (1 to 8 atoms): 77 to 1,468 s each on 32 vCPUs (AMD EPYC, Intel Xeon).", "a reference gas, relaxed in r²SCAN in VASP, with its vibrations (1 atoms): 48 s on 16 vCPUs (AMD EPYC).", "a reference gas, relaxed in PBEsol in VASP, with its vibrations (1 atoms): 33 s on 16 vCPUs (AMD EPYC).", "a reference gas, relaxed in RPBE in VASP, with its vibrations (1 atoms): 43 s on 16 vCPUs (AMD EPYC).", "a reference gas, relaxed in r²SCAN+rVV10 in VASP, with its vibrations (1 atoms): 65 s on 16 vCPUs (AMD EPYC).", "single points in r²SCAN and r²SCAN+rVV10 in VASP, with Bader charges by critic2, and r²SCAN's levels on the fine mesh, 10 runs (95 to 97 atoms): 2,128 to 3,970 s each on 32 vCPUs (AMD EPYC, Intel Xeon).", "a PBEsol single point in VASP, on the coarse mesh, 10 runs (95 to 97 atoms): 374 to 620 s each on 16 vCPUs (AMD EPYC, Intel Xeon).", "a RPBE single point in VASP, on the coarse mesh, 10 runs (95 to 97 atoms): 473 to 741 s each on 16 vCPUs (AMD EPYC, Intel Xeon).", "a search for forms and paths with the learned potential PET-MAD-S 1.6, which only proposes structures (97 atoms): 1,383 s on 8 vCPUs (AMD EPYC).", "a search for forms and paths with the learned potential PET-OMAD-S 1.0, which only proposes structures (97 atoms): 537 s on 8 vCPUs (AMD EPYC).", "the choice of the next runs, with any further paths from the learned potential PET-MAD-S 1.6, 6 runs: 2 to 4 s each on 4 vCPUs (AMD EPYC).", "a r²SCAN single point in VASP, to screen a proposed structure, 58 runs (95 to 97 atoms): 459 to 1,169 s each on 16 vCPUs (AMD EPYC, Intel Xeon).", "a r²SCAN relaxation in VASP, with the guest's force constants, 3 runs (96 to 97 atoms): 1,772 to 1,845 s each on 32 vCPUs (AMD EPYC, Intel Xeon).", "a r²SCAN search for a saddle in VASP, with the guest's force constants and a descent to its ends, 5 runs (97 atoms): 1,264 to 6,311 s each on 32 vCPUs (AMD EPYC, Intel Xeon).", "a r²SCAN search for a saddle in VASP, from an elastic band, with the guest's force constants and a descent to its ends (97 atoms): 4,687 s on 32 vCPUs (AMD EPYC).", "PBEsol single points in VASP, with and without spin, 4 runs (96 to 97 atoms): 780 to 1,561 s each on 16 vCPUs (AMD EPYC, Intel Xeon).", "a search for single sites' forms with the learned potential PET-MAD-S 1.6, which only proposes structures, 2 runs (95 atoms): 472 to 602 s each on 4 vCPUs (AMD EPYC).", "a search for single sites' forms with the learned potential PET-OMat-S 1.0, which only proposes structures, 2 runs (95 atoms): 325 to 388 s each on 4 vCPUs (AMD EPYC).", "a r²SCAN relaxation in VASP, 2 runs (95 atoms): 648 to 865 s each on 32 vCPUs (AMD EPYC).", "a search for the guest's forms at a vacancy with the learned potential PET-MAD-S 1.6, which only proposes structures, 4 runs (96 atoms): 186 to 357 s each on 8 vCPUs (AMD EPYC).", "a search for the guest's forms at a vacancy with the learned potential PET-OMAD-S 1.0, which only proposes structures, 2 runs (96 atoms): 109 to 118 s each on 8 vCPUs (AMD EPYC)."]}